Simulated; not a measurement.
{"series": "Adsorption of compounds of Zn on bare β-Ga₂O₃(010)", "what_changes": "the ligands", "about": "These values are gathered from the members' own records, and the series may have further members that aren't given here. A pair of members is compared in the methods that have both. The methods disagree on it if two put it in opposite orders, each by more than any stated margin, and it's otherwise too close to tell if one is within that margin. Signs are counted likewise. A percentage is null where the mean size is within the margin. Agreement between methods doesn't show that they're right.", "quantities": [{"quantity": "adsorption energy, in eV", "methods_and_checks": ["Plane-wave PAW DFT, with one adsorbate in a periodic slab's cell. A learned potential proposed the poses, r²SCAN+rVV10 relaxed the best, and the other functionals took its lowest structure, which they relaxed again on metals and left as it was elsewhere, so another form may be lower in them. Each value is for the lowest structure found in which the adsorbate stays whole, counted from the clean slab and the free adsorbate, and is negative for binding. A member that reacted in every start, or in effect in its lowest structure, is missing. Reactions weren't searched for and no barrier was calculated, so a member with no remark on a lower product may be only metastable too. Members can also differ in their cell, as each one's coverage shows, and unlike surfaces in their slab's thickness and in how fully they're ended."], "members": [{"member": "ZnCl2", "note": "0.7 per nm²; Zn bonded to the surface's O at 1.97 Å; counted from a metastable form of the clean slab; the search also met a lower product of a reaction, at -3.35 eV in r²SCAN+rVV10; its class is unchecked against measurements", "r²SCAN+rVV10": -3.13, "rev-vdW-DF2": -2.5, "RPBE-D3": -2.25, "HSE06-D3": -3.08, "ωB97M-V": -3.01}, {"member": "ZnMe2", "note": "0.7 per nm²; Zn bonded to the surface's Ga at 2.41 Å; counted from a metastable form of the clean slab; the search also met a lower product of a reaction, at -3.05 eV in r²SCAN+rVV10; its class is unchecked against measurements", "r²SCAN+rVV10": -2.23, "rev-vdW-DF2": -1.56, "RPBE-D3": -1.28, "HSE06-D3": -2.17, "ωB97M-V": -2.12}, {"member": "ZnEt2", "note": "0.7 per nm²; Zn bonded to the surface's Ga at 2.40 Å; counted from a metastable form of the clean slab; the search also met a lower product of a reaction, at -3.35 eV in r²SCAN+rVV10; its class is unchecked against measurements", "r²SCAN+rVV10": -2.46, "rev-vdW-DF2": -1.78, "RPBE-D3": -1.53, "HSE06-D3": -2.42, "ωB97M-V": -2.37}], "agreement": {"margin": 0.05, "all methods": {"on_each_member's_sign": {"agree": 3, "disagree": 0}, "on_each_pair's_order": {"agree": 3, "disagree": 0}}, "rev-vdW-DF2 against r²SCAN+rVV10": {"on_each_member's_sign": {"agree": 3, "disagree": 0}, "on_each_pair's_order": {"agree": 3, "disagree": 0}, "mean_difference": 0.66, "mean_absolute_difference_as_percent_of_the_mean_size": 25.3, "mean_absolute_difference_in_changes_between_members_as_percent_of_their_mean_size": 5.6}, "RPBE-D3 against r²SCAN+rVV10": {"on_each_member's_sign": {"agree": 3, "disagree": 0}, "on_each_pair's_order": {"agree": 3, "disagree": 0}, "mean_difference": 0.92, "mean_absolute_difference_as_percent_of_the_mean_size": 35.3, "mean_absolute_difference_in_changes_between_members_as_percent_of_their_mean_size": 7.8}, "HSE06-D3 against r²SCAN+rVV10": {"on_each_member's_sign": {"agree": 3, "disagree": 0}, "on_each_pair's_order": {"agree": 3, "disagree": 0}, "mean_difference": 0.05, "mean_absolute_difference_as_percent_of_the_mean_size": 1.9, "mean_absolute_difference_in_changes_between_members_as_percent_of_their_mean_size": 2.2}, "ωB97M-V against r²SCAN+rVV10": {"on_each_member's_sign": {"agree": 3, "disagree": 0}, "on_each_pair's_order": {"agree": 3, "disagree": 0}, "mean_difference": 0.107, "mean_absolute_difference_as_percent_of_the_mean_size": 4.1, "mean_absolute_difference_in_changes_between_members_as_percent_of_their_mean_size": 3.3}}}]}